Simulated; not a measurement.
{"property": "segregation of a dopant, solute or vacancy to a planar fault", "host": "MoSi2", "host_structure": "C11b", "fault": "stacking fault on (1 1 0), with a shift of 1/4[1 -1 1]", "guest": "Sc on a site of Mo", "series": ["Guests on sites of Mo at the stacking fault on (1 1 0), with a shift of 1/4[1 -1 1] in C11b MoSi2"], "definition": "A segregation energy is that of the cell with the guest at a site, less that with it at the reference, 12.4 Å from the fault's middle. A negative one means that the fault binds the guest.", "method": "r²SCAN, with plane waves and PAW, in a fixed periodic cell of 132 sites, in which the faults lie 25 Å apart and the guest 9.0 Å from its images. The learned potential PET-MAD, which knows no charge, relaxed 15 starts, with the guest or its neighbours pushed off each site. r²SCAN relaxed every atom, from each ideal site, keeping each start's symmetry. The plane waves faded out smoothly about a cutoff of 450 eV, with Gaussian smearing of 0.2 eV, and energies are taken to zero width. It was relaxed on 3×3×1 k-points, and its energy is on 8×8×2. The DFT code's search for lower electronic states ran on each final structure, on the coarser mesh, and included magnetic ones. PBEsol and RPBE repeated the main sites as single points on r²SCAN's structures, at 300 and 300 eV. The structures were scaled by 0.998 for PBEsol and 1.010 for RPBE, which brings the pure host to that functional's own volume. There is no spin–orbit coupling, and no vibration or temperature. Neighbours are listed out to 3.14 Å, or to 1.22 times the nearest one's distance if that is more.", "known_errors": "These segregation energies haven't been checked against measurements. Wider or longer cells, or denser k-meshes, moved the energies of ten substitutional solutes in nonmagnetic elemental metals by 0.005 eV (5%) on average, and at most by 0.02. Larger cells weren't tried in compounds. A search with three times the starts and no symmetry changed one of 13 cases drawn at random, none of them an interstitial, by over 0.01 eV. That was Ni in TiN, by 0.06, which can leave its site in several directions. A metal's expansion is an estimate, corrected by the finer mesh's stress and a guessed stiffness, and can differ by 0.05 Å from its relaxed structure's.", "segregation_energy_on_the_site_nearest_the_fault's_middle_eV": {"r2SCAN": -0.514, "PBEsol": -0.437, "RPBE": -0.423}, "agreement": "The methods agree on the sign. They span 0.091, or 20% of their mean size.", "sites": [{"height_ang": -1.1, "segregation_energy_eV": {"r2SCAN": -0.514, "PBEsol": -0.437, "RPBE": -0.423}, "r2SCAN": {"without_the_guest": {"neighbours_ang": "2 Si at 2.573, 4 Si at 2.595, 2 Si at 2.606, 2 Si at 2.630", "bader_charge_e": 0.14}, "neighbours_ang": "2 Si at 2.577, 4 Si at 2.601, 2 Si at 2.634, 2 Si at 2.703, 2 Mo at 3.123", "move_off_the_site_ang": 0.04, "bader_charge_e": 1.29, "segregation_on_the_coarser_mesh_eV": -0.591}}, {"height_ang": -3.35, "segregation_energy_eV": {"r2SCAN": -0.336, "PBEsol": -0.308, "RPBE": -0.301}, "r2SCAN": {"without_the_guest": {"neighbours_ang": "2 Si at 2.596, 2 Si at 2.601, 2 Si at 2.607, 2 Si at 2.612, 2 Si at 2.623", "bader_charge_e": 0.16}, "neighbours_ang": "3 Si at 2.616, 1 Si at 2.619, 2 Si at 2.634, 2 Si at 2.643, 2 Si at 2.678, 2 Mo at 3.172", "move_off_the_site_ang": 0.03, "bader_charge_e": 1.3, "segregation_on_the_coarser_mesh_eV": -0.361}}, {"height_ang": -5.61, "segregation_energy_eV": {"r2SCAN": -0.04}, "r2SCAN": {"without_the_guest": {"neighbours_ang": "2 Si at 2.597, 4 Si at 2.603, 2 Si at 2.609, 2 Si at 2.624", "bader_charge_e": 0.16}, "neighbours_ang": "2 Si at 2.616, 2 Si at 2.638, 6 Si at 2.649", "move_off_the_site_ang": 0.0, "bader_charge_e": 1.3, "segregation_on_the_coarser_mesh_eV": -0.059}}, {"height_ang": -10.15, "segregation_energy_eV": {"r2SCAN": 0.006}, "r2SCAN": {"without_the_guest": {"neighbours_ang": "8 Si at 2.604, 2 Si at 2.622", "bader_charge_e": 0.16}, "neighbours_ang": "2 Si at 2.618, 8 Si at 2.649", "move_off_the_site_ang": 0.0, "bader_charge_e": 1.31, "segregation_on_the_coarser_mesh_eV": 0.006}}, {"height_ang": -12.41, "role": "the reference", "stands_at_eV": 0.0, "r2SCAN": {"without_the_guest": {"neighbours_ang": "8 Si at 2.604, 2 Si at 2.622", "bader_charge_e": 0.16}, "neighbours_ang": "2 Si at 2.618, 8 Si at 2.649", "move_off_the_site_ang": 0.0, "bader_charge_e": 1.31}}], "relaxation_volume_at_the_reference_from_the_cell's_pressure_r2SCAN_ang3": 6.8, "clean_fault_r2SCAN": {"energy_mJ_per_m2": 323, "expansion_along_the_normal_ang": -0.08, "volume_for_each_site_ang3": 13.32}, "perfect_crystal_r2SCAN": {"space_group": "I4/mmm (139)", "unstrained_cell_to_which_the_indices_refer": {"a_ang": 3.202, "b_ang": 3.202, "c_ang": 7.818, "alpha": 90.0, "beta": 90.0, "gamma": 90.0}, "bulk_modulus_at_fixed_shape_and_sites_GPa": 222}, "structures_r2SCAN": {"about": "The atoms are those nearest the guest, in Å from it, with z along the fault's normal.", "cell_ang": [[9.035, 0.0, 0.0], [4.496, 7.837, 0.0], [-2.259, 0.0, 24.824]], "at_a_height_of_-1.1_ang": ["Sc 0.000 0.000 0.000", "Si 0.026 -1.365 2.186", "Si -0.025 1.365 2.185", "Si 0.024 2.600 -0.029", "Si -0.022 -2.600 -0.029", "Si -2.228 -1.342 -0.044", "Si 2.229 1.341 -0.044", "Si 1.139 0.658 -2.282", "Si -1.139 -0.659 -2.282", "Si -2.335 1.360 -0.044", "Si 2.335 -1.360 -0.043", "Mo -2.253 0.000 2.162", "Mo 2.254 0.000 2.162", "Mo -1.142 1.949 -2.276", "Mo 1.142 -1.950 -2.276", "Si 2.272 2.602 2.179", "Si -2.272 -2.601 2.179", "Si -2.256 2.616 2.187", "Si 2.257 -2.616 2.187", "Si -1.135 -3.269 -2.292", "Si 1.135 3.268 -2.292", "Si -3.412 0.645 -2.293", "Si 3.413 -0.645 -2.293", "Mo 2.249 3.918 -0.037", "Mo 4.518 0.000 -0.029", "Mo 0.000 0.000 -4.555", "Mo -3.397 -1.974 -2.306", "Mo 3.398 1.973 -2.306", "Si -1.153 0.650 4.419", "Si 1.154 -0.650 4.419"], "at_the_reference": ["Sc 0.000 0.000 0.000", "Si -2.265 -1.312 0.000", "Si 2.265 1.312 0.000", "Si -0.022 2.648 0.000", "Si -2.286 1.336 0.000", "Si 2.286 -1.336 0.000", "Si 0.022 -2.648 0.000", "Si -1.130 -0.654 2.306", "Si -1.130 -0.654 -2.306", "Si 1.130 0.654 2.306", "Si 1.130 0.654 -2.306", "Mo -1.136 1.962 2.277", "Mo -1.136 1.962 -2.277", "Mo 1.136 -1.962 2.277", "Mo 1.136 -1.962 -2.277", "Si -3.405 0.645 2.271", "Si 1.135 3.274 2.271", "Si -3.405 0.645 -2.271", "Si 1.135 3.274 -2.271", "Si -1.135 -3.274 2.271", "Si 3.405 -0.645 2.271", "Si -1.135 -3.274 -2.271", "Si 3.405 -0.645 -2.271", "Mo 2.248 3.918 0.000", "Mo 4.517 0.000 0.000", "Mo -3.390 -1.963 2.286", "Mo -3.390 -1.963 -2.286", "Mo 3.390 1.963 2.286", "Mo 3.390 1.963 -2.286", "Mo 0.000 0.000 -4.555"]}, "run_times": ["r²SCAN relaxation of the perfect crystal, in the DFT code (3 atoms): 56 s on 8 vCPUs (AMD EPYC).", "a search of a boundary's structures on the learned potential PET-MAD (33 atoms): 34 s on 16 vCPUs (Intel Xeon).", "r²SCAN relaxation of a fault, with single points of it and of the perfect crystal, in the DFT code (33 atoms): 749 s on 16 vCPUs (AMD EPYC).", "a search of a guest's sites and forms on the learned potential PET-MAD (132 atoms): 43 s on 16 vCPUs (AMD EPYC).", "r²SCAN runs of the wide cell without a guest, in the DFT code, 2 runs (132 atoms): 175 to 306 s each on 16 vCPUs (AMD EPYC).", "r²SCAN relaxation and single point of a guest at one site, in the DFT code, 5 runs (132 atoms): 521 to 1,462 s each on 16 vCPUs (AMD EPYC, Intel Xeon).", "PBEsol search for the perfect crystal's volume, in the DFT code (3 atoms): 12 s on 8 vCPUs (AMD EPYC).", "PBEsol single points on r²SCAN's structures, in the DFT code, 3 runs (132 atoms): 270 to 643 s each on 16 vCPUs (AMD EPYC, Intel Xeon).", "RPBE search for the perfect crystal's volume, in the DFT code (3 atoms): 15 s on 8 vCPUs (AMD EPYC).", "RPBE single points on r²SCAN's structures, in the DFT code, 3 runs (132 atoms): 409 to 711 s each on 16 vCPUs (Intel Xeon, Intel Xeon 6975P-C)."]}